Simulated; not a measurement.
{"material": "Pc Ag₂ZnSiS₄(010) on P6₃/m Si₃N₄(0001)", "family": "junctions of semiconductors and insulators", "design": {"substrate": "Si3N4", "film": "Ag2ZnSiS4", "fit": 1}, "method": "One abrupt interface between two stoichiometric slabs in vacuum, at 0 K, with the film strained to the substrate. Indices are on the axes of each space group's standard setting. Each crystal was relaxed beforehand in r²SCAN+rVV10 in VASP. The learned potential PET-MAD ranked its faces and endings, and with D3 chose the arrangement, and but for magnetic metals and some other magnets set the film's thinning and inner displacements and each slab's far face, which DFT holds as they are. r²SCAN+rVV10 in our DFT code (PAW, 480 eV, dipole correction) relaxed up to 6 Å on each side of the interface, and the same atoms of each slab alone, for up to three pairs of endings. The values are those of the pair with the highest work of separation less the cost of its two cuts, which is the potential's less what the bare slabs gain in DFT. Band edges are those of the unstrained bulk crystals in HSE06, plus any spin–orbit shift from r²SCAN in VASP, lined up by the atoms' potentials in each slab's middle, and followed to the interface along any field there.", "check_against_measurements": {"summary": "The valence offsets were compared with published measurements on 103 pairs, whatever face was measured, and the conduction offsets on 40, many of them derived from measured gaps. They were 0.91 and 0.93 eV off (root mean square). Half of the valence offsets were within 0.38 eV, but 19 missed by over 1 eV, and the worst by 3.9 eV. Sorted afterwards, those with a face that is said to be made neutral by a partly filled plane, or with a warning of a field, did no better than predicting no change, and those with a gap of over 6 eV were about 1.2 eV off. The work and the dipole are unchecked. About a fifth of the library was added after this comparison: most of its magnets, ordered alloys and semimetals, every crystal of over 24 atoms, and those with Pr, Nd or a noble gas.", "properties": {"valence offset": {"bar": "missed, with a mean error in a change of 0.92 eV, against a bar of 0.35 and 1.76 for predicting no change", "least_change_taken_as_resolved": "0.95 eV"}, "conduction offset": {"bar": "missed, with a mean error in a change of 0.70 eV, against a bar of 0.35 and 1.42 for predicting no change", "least_change_taken_as_resolved": "0.95 eV"}}}, "warnings": ["Nothing tests how far the two crystals would react in time, or whether this interface could be grown. Other faces, endings or oxygen contents can give very different values."], "caution": "Some of these results are doubtful; see the notes after them.", "substrate": {"formula": "Si3N4", "space_group": "P6_3/m", "lattice_lengths_A": [7.597, 7.597, 2.903], "face": "(0001)", "cells_in_the_ending": 1, "outer_planes_before_relaxing": "Si₃N₄, Si₃N₄ at 1.5 Å, Si₃N₄ at 2.9 Å", "on_the_relaxed_bare_face": "each element's outermost atom lies at a depth of 0.0 Å for N and 0.5 Å for Si", "hse06_gap_eV": 5.79, "r2scan_rvv10_gap_without_spin_orbit_coupling_eV": 4.97, "spin_orbit_coupling_included": false, "bare_ionisation_energy_eV": 6.82, "bare_electron_affinity_eV": 1.03}, "film": {"formula": "Ag2ZnSiS4", "space_group": "Pc", "lattice_lengths_A": [6.402, 6.529, 10.095], "face": "(010)", "cells_in_the_ending": 1, "outer_planes_before_relaxing": "AgZnS₂, SiS at 1.0 Å, AgS at 1.3 Å", "on_the_relaxed_bare_face": "each element's outermost atom lies at a depth of 0.0 Å for S, 0.8 Å for Ag, 1.0 Å for Zn and 1.1 Å for Si", "note": "The lattice lengths are the unstrained crystal's, and the bare levels the strained film's.", "hse06_gap_eV": 2.98, "r2scan_rvv10_gap_without_spin_orbit_coupling_eV": 2.24, "spin_orbit_coupling_included": true, "bare_ionisation_energy_eV": 6.69, "bare_electron_affinity_eV": 3.71}, "fit": "2 cells of Ag₂ZnSiS₄(010) on 2 of Si₃N₄(0001), with [101] along [11-20], in 100.0 Å² and 278 atoms; the film is strained by +2.8% and −3.3% in the plane and +0.6% along its normal", "values": {"valence_offset_eV": 0.23, "conduction_offset_eV": -2.58, "work_of_separation_J_per_m2": 1.64, "shortest_distance_across_A": 1.74, "interface_dipole_eV": 0.09, "alignment": "straddling (type I), with the lower conduction edge in Ag₂ZnSiS₄ and the higher valence edge in Ag₂ZnSiS₄"}, "standard_errors": {}, "definitions": {"valence_offset_eV": "The film's valence edge less the substrate's.", "conduction_offset_eV": "The film's conduction edge less the substrate's.", "work_of_separation_J_per_m2": "The energy to part the interface into two relaxed slabs, with the film still strained.", "shortest_distance_across_A": "The shortest distance between an atom of the substrate and one of the film.", "interface_dipole_eV": "How far joining raises the film's levels against the substrate's, from where a common vacuum level puts them."}, "search": ["the learned potential PET-MAD, with D3's dispersion, relaxed 32 placings, and has a work of separation of 1.66 J/m² for this one", "Si₃N₄ ends, before relaxing and in one cell of its face, in Si₃N₄, Si₃N₄ at 1.5 Å, Si₃N₄ at 2.9 Å", "Ag₂ZnSiS₄ ends, before relaxing and in one cell of its face, in AgZnS₂, SiS at 1.0 Å, AgS at 1.3 Å"], "other_endings": [], "bonding": "shortest distance across 1.74 Å (Si–N, the film's atom first); contacts within 1.17 times their covalent radii and 0.7 Å of both atoms' shortest: Si–N 1.0 per nm² at 1.74 Å, Zn–N 2.0 per nm² at 1.92–1.95 Å, Ag–N 3.0 per nm² at 2.12–2.21 Å, S–Si 5.0 per nm² at 2.19–2.29 Å, Ag–Si 1.0 per nm² at 2.51 Å", "structure": {"cell_A": [[7.597, 0.0, 0.0], [0.0, 13.159, 0.0], [0.0, 0.0, 50.4]], "symbols": "Si Si Si N N N N Si Si Si N N N N Si Si Si N N N N Si Si Si N N N N Si Si Si N N N N Si Si Si N N N N Si Si Si N N N N Si Si Si N N N N Si Si Si N N N N Si Si Si N N N N Si Si Si N N N N Si Si Si N N N N Si Si Si N N N N Si Si Si N N N N Si Si Si N N N N Si Si Si N N N N Si Si Si N N N N Si Si Si N N N N Si Si Si N N N N Si Si Si N N N N Si Si Si N N N N Si Si Si N N N N Si Si Si N N N N Si Si Si N N N N Si Si Si N N N N Si Si Si N N N N S Ag S Zn S Si Ag S S Ag Si S Zn S Ag S S Ag S Zn S Si Ag S S Ag Si S Zn S Ag S S Ag S Zn S Si Ag S S Ag Si S Zn S Ag S S Ag S Zn S Si Ag S S Ag Si S Zn S Ag S S Ag S Zn S Si Ag S S Ag Si S Zn S Ag S S Ag S Zn S Si Ag S S Ag Si S Zn S Ag S", "substrate_atoms": 182, "positions_from_the_learned_potential_A": [[0.04, 2.71, 7.06], [6.12, 5.19, 7.06], [1.43, 5.27, 7.06], [7.59, 4.39, 6.59], [1.41, 1.93, 6.79], [4.76, 4.4, 6.79], [5.22, 0.26, 6.79], [3.98, 3.91, 8.19], [5.19, 1.18, 8.19], [2.23, 1.5, 8.19], [3.8, 2.19, 8.25], [2.34, 4.55, 8.29], [6.56, 2.27, 8.29], [6.28, 6.34, 8.29], [7.41, 2.65, 9.76], [6.19, 5.41, 9.77], [1.59, 5.1, 9.77], [7.6, 4.39, 9.71], [1.38, 1.91, 9.71], [4.76, 4.43, 9.71], [5.25, 0.24, 9.71], [4.01, 3.91, 11.18], [5.18, 1.16, 11.18], [2.21, 1.52, 11.18], [3.8, 2.19, 11.18], [2.42, 4.6, 11.19], [6.57, 2.19, 11.19], [6.2, 6.37, 11.19], [7.38, 2.67, 12.63], [6.22, 5.43, 12.63], [1.59, 5.06, 12.63], [-0.0, 4.39, 12.63], [1.37, 1.97, 12.63], [4.82, 4.41, 12.63], [5.2, 0.2, 12.63], [4.01, 3.91, 14.08], [5.18, 1.15, 14.08], [2.21, 1.52, 14.08], [3.8, 2.19, 14.08], [2.43, 4.61, 14.08], [6.57, 2.17, 14.08], [6.19, 6.38, 14.08], [7.38, 2.67, 15.53], [6.22, 5.43, 15.53], [1.59, 5.06, 15.53], [-0.0, 4.39, 15.53], [1.37, 1.97, 15.53], [4.82, 4.41, 15.53], [5.2, 0.2, 15.53], [4.01, 3.91, 16.99], [5.18, 1.15, 16.99], [2.21, 1.52, 16.99], [3.8, 2.19, 16.99], [2.43, 4.61, 16.99], [6.57, 2.17, 16.99], [6.19, 6.38, 16.99], [7.38, 2.67, 18.44], [6.22, 5.43, 18.44], [1.59, 5.06, 18.44], [-0.0, 4.39, 18.44], [1.37, 1.97, 18.44], [4.82, 4.41, 18.44], [5.2, 0.2, 18.44], [4.01, 3.91, 19.89], [5.18, 1.16, 19.88], [2.21, 1.51, 19.88], [3.8, 2.2, 19.89], [2.43, 4.61, 19.89], [6.57, 2.19, 19.87], [6.19, 6.36, 19.89], [7.41, 2.68, 21.28], [6.2, 5.41, 21.34], [1.59, 5.09, 21.33], [0.01, 4.4, 21.34], [1.38, 1.96, 21.33], [4.79, 4.41, 21.36], [5.21, 0.22, 21.31], [3.95, 3.88, 22.79], [5.19, 1.17, 22.77], [2.22, 1.5, 22.8], [3.79, 2.19, 22.81], [2.38, 4.6, 22.8], [6.57, 2.23, 22.71], [6.2, 6.33, 22.82], [7.48, 2.63, 24.09], [6.17, 5.35, 24.22], [1.52, 5.12, 24.19], [7.56, 4.33, 24.33], [1.41, 1.99, 24.23], [4.76, 4.36, 24.23], [5.28, 0.27, 24.17], [3.84, 9.29, 7.06], [2.32, 11.77, 7.06], [5.23, 11.84, 7.06], [3.79, 10.97, 6.59], [5.21, 8.51, 6.79], [0.96, 10.98, 6.79], [1.42, 6.84, 6.79], [0.18, 10.49, 8.19], [1.39, 7.76, 8.19], [6.02, 8.08, 8.19], [0.0, 8.77, 8.25], [6.14, 11.13, 8.29], [2.76, 8.85, 8.29], [2.48, 12.92, 8.29], [3.61, 9.23, 9.76], [2.39, 11.99, 9.77], [5.39, 11.67, 9.77], [3.8, 10.97, 9.71], [5.18, 8.49, 9.71], [0.97, 11.01, 9.71], [1.45, 6.82, 9.71], [0.21, 10.48, 11.18], [1.38, 7.74, 11.18], [6.01, 8.1, 11.18], [0.0, 8.77, 11.18], [6.21, 11.18, 11.19], [2.78, 8.76, 11.19], [2.4, 12.95, 11.19], [3.58, 9.25, 12.63], [2.42, 12.01, 12.63], [5.39, 11.64, 12.63], [3.8, 10.97, 12.63], [5.17, 8.55, 12.63], [1.02, 10.99, 12.63], [1.41, 6.78, 12.63], [0.22, 10.49, 14.08], [1.38, 7.73, 14.08], [6.0, 8.1, 14.08], [7.6, 8.77, 14.08], [6.23, 11.19, 14.08], [2.78, 8.75, 14.08], [2.39, 12.96, 14.08], [3.58, 9.25, 15.53], [2.42, 12.01, 15.53], [5.39, 11.64, 15.53], [3.8, 10.97, 15.53], [5.17, 8.55, 15.53], [1.02, 10.99, 15.53], [1.41, 6.78, 15.53], [0.22, 10.49, 16.99], [1.38, 7.73, 16.99], [6.0, 8.1, 16.99], [7.6, 8.77, 16.99], [6.23, 11.19, 16.99], [2.78, 8.75, 16.99], [2.39, 12.96, 16.99], [3.58, 9.25, 18.44], [2.42, 12.01, 18.44], [5.39, 11.64, 18.44], [3.8, 10.97, 18.44], [5.17, 8.55, 18.44], [1.02, 10.99, 18.44], [1.41, 6.78, 18.44], [0.21, 10.48, 19.89], [1.38, 7.74, 19.89], [6.0, 8.09, 19.89], [7.59, 8.77, 19.89], [6.22, 11.19, 19.88], [2.78, 8.75, 19.89], [2.4, 12.95, 19.88], [3.6, 9.24, 21.34], [2.41, 11.99, 21.32], [5.39, 11.65, 21.33], [3.8, 10.96, 21.33], [5.17, 8.51, 21.33], [1.01, 10.98, 21.33], [1.43, 6.81, 21.35], [0.2, 10.48, 22.82], [1.38, 7.77, 22.82], [6.01, 8.08, 22.81], [7.59, 8.77, 22.8], [6.21, 11.17, 22.77], [2.78, 8.78, 22.82], [2.42, 12.95, 22.77], [3.74, 9.3, 24.18], [2.37, 11.92, 24.15], [5.37, 11.77, 24.16], [3.83, 11.01, 24.18], [5.18, 8.52, 24.18], [1.01, 10.98, 24.19], [1.34, 6.8, 24.22], [1.84, 1.71, 43.81], [2.08, 3.98, 42.99], [5.99, 2.05, 43.55], [5.95, 4.16, 42.78], [0.11, 12.18, 42.91], [0.16, 1.19, 42.7], [3.87, 1.24, 42.38], [4.05, 11.8, 42.11], [0.16, 1.83, 40.62], [0.19, 10.98, 40.59], [3.9, 11.06, 40.11], [3.82, 2.35, 40.04], [1.95, 1.17, 39.33], [2.16, 11.97, 39.26], [5.8, 1.0, 39.24], [5.7, 11.66, 39.12], [1.86, 1.8, 37.07], [2.03, 4.29, 36.94], [6.02, 2.08, 36.91], [5.8, 4.42, 36.88], [0.03, 12.19, 36.09], [0.12, 1.17, 36.02], [3.97, 1.1, 35.77], [4.0, 11.73, 35.61], [0.2, 1.86, 34.0], [0.18, 10.97, 33.85], [3.92, 11.03, 33.6], [3.83, 2.32, 33.52], [2.0, 1.13, 32.74], [2.22, 11.95, 32.7], [5.82, 1.01, 32.66], [5.66, 11.67, 32.55], [1.87, 1.76, 30.45], [2.29, 4.27, 30.34], [5.99, 2.04, 30.3], [5.63, 4.47, 30.3], [7.55, 12.21, 29.2], [0.11, 1.16, 29.42], [3.97, 0.99, 29.21], [3.88, 11.56, 29.01], [0.31, 2.02, 27.41], [0.72, 10.5, 26.36], [3.91, 11.19, 26.93], [4.28, 2.41, 26.82], [2.25, 1.9, 25.99], [2.45, 12.64, 26.24], [6.38, 1.14, 25.74], [5.92, 11.5, 26.27], [1.84, 8.29, 43.81], [2.08, 10.56, 42.99], [5.99, 8.63, 43.55], [5.95, 10.74, 42.78], [0.11, 5.6, 42.91], [0.16, 7.77, 42.7], [3.87, 7.81, 42.38], [4.05, 5.22, 42.11], [0.16, 8.41, 40.62], [0.19, 4.4, 40.59], [3.9, 4.48, 40.11], [3.82, 8.93, 40.04], [1.95, 7.75, 39.33], [2.16, 5.39, 39.26], [5.8, 7.58, 39.24], [5.7, 5.08, 39.12], [1.86, 8.38, 37.07], [2.03, 10.87, 36.94], [6.02, 8.66, 36.91], [5.8, 11.0, 36.88], [0.03, 5.61, 36.09], [0.12, 7.74, 36.02], [3.97, 7.68, 35.77], [4.0, 5.15, 35.61], [0.2, 8.44, 34.0], [0.18, 4.39, 33.85], [3.92, 4.45, 33.6], [3.83, 8.9, 33.52], [2.0, 7.71, 32.74], [2.22, 5.37, 32.7], [5.82, 7.59, 32.66], [5.66, 5.09, 32.55], [1.82, 8.5, 30.58], [1.76, 10.99, 30.39], [5.92, 8.7, 30.31], [5.84, 11.07, 30.27], [0.09, 5.62, 29.84], [0.07, 7.7, 29.65], [3.85, 7.31, 29.68], [4.06, 5.06, 28.85], [0.34, 8.35, 27.63], [7.4, 4.42, 27.69], [4.34, 4.32, 25.93], [3.32, 9.12, 26.39], [1.54, 7.32, 26.05], [2.3, 4.92, 26.21], [6.22, 8.54, 26.01], [5.79, 5.86, 26.32]], "relaxed_positions_A": [[0.04, 2.71, 7.06], [6.12, 5.19, 7.06], [1.43, 5.27, 7.06], [7.59, 4.39, 6.59], [1.41, 1.93, 6.79], [4.76, 4.4, 6.79], [5.22, 0.26, 6.79], [3.98, 3.91, 8.19], [5.19, 1.18, 8.19], [2.23, 1.5, 8.19], [3.8, 2.19, 8.25], [2.34, 4.55, 8.29], [6.56, 2.27, 8.29], [6.28, 6.34, 8.29], [7.41, 2.65, 9.76], [6.19, 5.41, 9.77], [1.59, 5.1, 9.77], [7.6, 4.39, 9.71], [1.38, 1.91, 9.71], [4.76, 4.43, 9.71], [5.25, 0.24, 9.71], [4.01, 3.91, 11.18], [5.18, 1.16, 11.18], [2.21, 1.52, 11.18], [3.8, 2.19, 11.18], [2.42, 4.6, 11.19], [6.57, 2.19, 11.19], [6.2, 6.37, 11.19], [7.38, 2.67, 12.63], [6.22, 5.43, 12.63], [1.59, 5.06, 12.63], [0.0, 4.39, 12.63], [1.37, 1.97, 12.63], [4.82, 4.41, 12.63], [5.2, 0.2, 12.63], [4.01, 3.91, 14.08], [5.18, 1.15, 14.08], [2.21, 1.52, 14.08], [3.8, 2.19, 14.08], [2.43, 4.61, 14.08], [6.57, 2.17, 14.08], [6.19, 6.38, 14.08], [7.38, 2.67, 15.53], [6.22, 5.43, 15.53], [1.59, 5.06, 15.53], [0.0, 4.39, 15.53], [1.37, 1.97, 15.53], [4.82, 4.41, 15.53], [5.2, 0.2, 15.53], [4.01, 3.91, 16.99], [5.18, 1.15, 16.99], [2.21, 1.52, 16.99], [3.8, 2.19, 16.99], [2.43, 4.61, 16.99], [6.57, 2.17, 16.99], [6.19, 6.38, 16.99], [7.38, 2.67, 18.44], [6.22, 5.43, 18.44], [1.59, 5.06, 18.44], [0.0, 4.39, 18.44], [1.37, 1.97, 18.44], [4.82, 4.41, 18.44], [5.2, 0.2, 18.44], [4.01, 3.91, 19.89], [5.18, 1.15, 19.88], [2.21, 1.51, 19.89], [3.8, 2.2, 19.89], [2.42, 4.62, 19.9], [6.57, 2.18, 19.88], [6.19, 6.37, 19.9], [7.41, 2.68, 21.3], [6.2, 5.42, 21.35], [1.59, 5.09, 21.34], [0.0, 4.4, 21.34], [1.38, 1.96, 21.34], [4.79, 4.41, 21.36], [5.2, 0.21, 21.32], [3.95, 3.88, 22.8], [5.19, 1.18, 22.78], [2.21, 1.49, 22.82], [3.79, 2.19, 22.82], [2.38, 4.6, 22.81], [6.57, 2.22, 22.73], [6.2, 6.33, 22.83], [7.47, 2.61, 24.13], [6.17, 5.35, 24.24], [1.51, 5.12, 24.21], [7.56, 4.31, 24.34], [1.41, 1.97, 24.25], [4.75, 4.36, 24.25], [5.3, 0.27, 24.18], [3.84, 9.29, 7.06], [2.32, 11.77, 7.06], [5.23, 11.84, 7.06], [3.79, 10.97, 6.59], [5.21, 8.51, 6.79], [0.96, 10.98, 6.79], [1.42, 6.84, 6.79], [0.18, 10.49, 8.19], [1.39, 7.76, 8.19], [6.02, 8.08, 8.19], [0.0, 8.77, 8.25], [6.14, 11.13, 8.29], [2.76, 8.85, 8.29], [2.48, 12.92, 8.29], [3.61, 9.23, 9.76], [2.39, 11.99, 9.77], [5.39, 11.67, 9.77], [3.8, 10.97, 9.71], [5.18, 8.49, 9.71], [0.97, 11.01, 9.71], [1.45, 6.82, 9.71], [0.21, 10.48, 11.18], [1.38, 7.74, 11.18], [6.01, 8.1, 11.18], [0.0, 8.77, 11.18], [6.21, 11.18, 11.19], [2.78, 8.76, 11.19], [2.4, 12.95, 11.19], [3.58, 9.25, 12.63], [2.42, 12.01, 12.63], [5.39, 11.64, 12.63], [3.8, 10.97, 12.63], [5.17, 8.55, 12.63], [1.02, 10.99, 12.63], [1.41, 6.78, 12.63], [0.22, 10.49, 14.08], [1.38, 7.73, 14.08], [6.0, 8.1, 14.08], [7.6, 8.77, 14.08], [6.23, 11.19, 14.08], [2.78, 8.75, 14.08], [2.39, 12.96, 14.08], [3.58, 9.25, 15.53], [2.42, 12.01, 15.53], [5.39, 11.64, 15.53], [3.8, 10.97, 15.53], [5.17, 8.55, 15.53], [1.02, 10.99, 15.53], [1.41, 6.78, 15.53], [0.22, 10.49, 16.99], [1.38, 7.73, 16.99], [6.0, 8.1, 16.99], [7.6, 8.77, 16.99], [6.23, 11.19, 16.99], [2.78, 8.75, 16.99], [2.39, 12.96, 16.99], [3.58, 9.25, 18.44], [2.42, 12.01, 18.44], [5.39, 11.64, 18.44], [3.8, 10.97, 18.44], [5.17, 8.55, 18.44], [1.02, 10.99, 18.44], [1.41, 6.78, 18.44], [0.21, 10.48, 19.89], [1.38, 7.74, 19.89], [6.0, 8.09, 19.89], [7.59, 8.77, 19.88], [6.22, 11.18, 19.89], [2.78, 8.75, 19.9], [2.4, 12.95, 19.89], [3.6, 9.24, 21.35], [2.41, 11.99, 21.33], [5.38, 11.64, 21.33], [3.8, 10.96, 21.34], [5.17, 8.51, 21.34], [1.0, 10.98, 21.33], [1.42, 6.81, 21.36], [0.2, 10.48, 22.82], [1.37, 7.77, 22.84], [6.01, 8.08, 22.82], [7.59, 8.77, 22.81], [6.21, 11.17, 22.79], [2.78, 8.78, 22.84], [2.42, 12.95, 22.79], [3.74, 9.3, 24.19], [2.36, 11.91, 24.17], [5.37, 11.77, 24.17], [3.83, 11.02, 24.22], [5.18, 8.53, 24.19], [1.0, 10.98, 24.2], [1.34, 6.8, 24.24], [1.85, 1.74, 43.83], [2.09, 4.01, 43.01], [6.0, 2.08, 43.58], [5.97, 4.19, 42.8], [0.12, 12.21, 42.93], [0.17, 1.22, 42.72], [3.88, 1.26, 42.4], [4.06, 11.83, 42.13], [0.17, 1.86, 40.64], [0.2, 11.01, 40.61], [3.91, 11.09, 40.13], [3.83, 2.38, 40.06], [1.96, 1.2, 39.35], [2.18, 12.0, 39.28], [5.82, 1.03, 39.26], [5.71, 11.69, 39.14], [1.88, 1.83, 37.09], [2.04, 4.32, 36.97], [6.03, 2.11, 36.94], [5.82, 4.45, 36.9], [0.05, 12.22, 36.11], [0.13, 1.19, 36.04], [3.98, 1.13, 35.8], [4.01, 11.76, 35.64], [0.21, 1.89, 34.02], [0.19, 11.0, 33.87], [3.93, 11.06, 33.62], [3.84, 2.35, 33.55], [2.01, 1.16, 32.76], [2.23, 11.98, 32.72], [5.84, 1.03, 32.69], [5.68, 11.7, 32.57], [1.87, 1.78, 30.47], [2.26, 4.25, 30.34], [5.99, 2.08, 30.32], [5.62, 4.51, 30.31], [7.56, 12.23, 29.23], [0.1, 1.18, 29.44], [3.98, 0.99, 29.27], [3.89, 11.58, 29.06], [0.33, 2.05, 27.42], [0.67, 10.42, 26.32], [3.91, 11.21, 26.98], [4.29, 2.42, 26.85], [2.28, 1.86, 26.0], [2.4, 12.61, 26.28], [6.37, 1.1, 25.81], [5.93, 11.56, 26.31], [1.85, 8.32, 43.83], [2.09, 10.59, 43.01], [6.0, 8.66, 43.58], [5.97, 10.77, 42.8], [0.12, 5.63, 42.93], [0.17, 7.8, 42.72], [3.88, 7.84, 42.4], [4.06, 5.25, 42.13], [0.17, 8.44, 40.64], [0.2, 4.43, 40.61], [3.91, 4.51, 40.13], [3.83, 8.96, 40.06], [1.96, 7.78, 39.35], [2.18, 5.42, 39.28], [5.82, 7.6, 39.26], [5.71, 5.11, 39.14], [1.88, 8.41, 37.09], [2.04, 10.9, 36.97], [6.03, 8.69, 36.94], [5.82, 11.03, 36.9], [0.05, 5.64, 36.11], [0.13, 7.77, 36.04], [3.98, 7.71, 35.8], [4.01, 5.18, 35.64], [0.21, 8.46, 34.02], [0.19, 4.42, 33.87], [3.93, 4.48, 33.62], [3.84, 8.93, 33.55], [2.01, 7.74, 32.76], [2.23, 5.4, 32.72], [5.84, 7.61, 32.69], [5.68, 5.12, 32.57], [1.87, 8.52, 30.58], [1.75, 11.0, 30.44], [5.96, 8.72, 30.35], [5.85, 11.09, 30.3], [0.1, 5.64, 29.9], [0.11, 7.73, 29.66], [3.94, 7.41, 29.67], [4.04, 5.13, 28.9], [0.34, 8.32, 27.63], [7.44, 4.46, 27.73], [4.35, 4.33, 25.94], [3.36, 9.13, 26.45], [1.6, 7.29, 26.08], [2.29, 4.91, 26.24], [6.11, 8.54, 26.12], [5.8, 5.86, 26.34]], "largest_force_eV_per_A": 0.024}, "notes_on_the_results": {"warnings": ["The joined cell has rearranged, moving an atom of Ag in Ag₂ZnSiS₄ by 1.2 Å, and another search could end elsewhere."]}, "run_times": ["structure search with the learned potential PET-MAD and D3 (278 atoms): 828 s on 16 vCPUs (Intel Xeon).", "r²SCAN+rVV10 potentials and edges of a bulk crystal in our DFT code, 2 runs (14 to 16 atoms): 7 to 14 s each on 16 vCPUs (AMD EPYC).", "HSE06 band edges of a bulk crystal in our DFT code, 2 runs (14 to 16 atoms): 9 to 12 s each on 16 vCPUs (AMD EPYC).", "r²SCAN+rVV10 relaxation of a slab in our DFT code, 3 runs (96 to 278 atoms): 111 to 1,109 s each on 16 vCPUs (Intel Xeon).", "r²SCAN+rVV10 single point of a slab in our DFT code, 3 runs (96 to 278 atoms): 91 to 389 s each on 16 vCPUs (AMD EPYC, Intel Xeon)."]}